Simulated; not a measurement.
{"formula": "Hf2RhIrGe2", "space_group": "Pmc2_1", "property": "Bader charges", "method": {"name": "r²SCAN, with Bader's analysis of the density", "program": "our DFT code", "known_error": "In our tests on over 100 crystals, our DFT code's and VASP's mean charges of an element differed by 0.01 e in the median, and by about 0.3 e at most, in perchlorates, where our DFT code's match a calculation with all the electrons."}, "notes": ["A Bader charge is not an oxidation state: in a salt it's usually smaller, and in an alloy it also counts how the atoms share the space.", "Our own script averages the atoms' charges, and gives any maximum of the density on a bond between two like atoms of a non-metal or metalloid to those atoms.", "Electrons between the atoms, as in an electride, count as an atom's unless the density has a maximum there.", "The values leave out spin–orbit coupling."], "structure": {"cell": {"a": 3.996, "b": 7.534, "c": 6.529}, "sites": [["Hf", "2a", 0, 0.0603, 0], ["Hf", "2b", 0.5, 0.4385, 0.0456], ["Rh", "2a", 0, 0.3158, 0.3732], ["Ir", "2b", 0.5, 0.1842, 0.673], ["Ge", "2a", 0, 0.3682, 0.7573], ["Ge", "2b", 0.5, 0.1342, 0.2894]], "relaxed_in": "r²SCAN", "starting_structure": "a guess, made by putting other elements into another crystal's structure, and relaxing or resizing it with learned potentials"}, "values": {"mean_charges_e": {"Hf": 1.69, "Rh": -0.99, "Ir": -1.43, "Ge": -0.49}, "mean_basin_volumes_Å3": {"Hf": 13.5, "Rh": 18.4, "Ir": 21.0, "Ge": 15.9}}, "ground_state": {"method": "r²SCAN", "program": "our DFT code", "energy_above_hull_meV_per_atom": 0, "magnetic_order": "none"}, "run_times": {"this_property": ["Our DFT code, r²SCAN single point with Bader charges (12 atoms, 450 k-points): 91 s on 4 vCPUs (AMD EPYC)."]}}